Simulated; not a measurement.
{"property": "binding of a point defect to a dislocation", "host": "Mo", "host_structure": "bcc", "dislocation": "1/2⟨111⟩ screw dislocation", "burgers_vector": "1/2⟨111⟩, 2.71 Å long", "line": "⟨111⟩", "defect": "V in place of Mo", "series": ["Substitutes for Mo, and its vacancy, at the 1/2⟨111⟩ screw dislocation in Mo, by defect", "V in place of Mo at the dislocations of Mo, by dislocation", "Substitutional V at the 1/2⟨111⟩ screw dislocation in bcc elements, by host"], "definition": "The defect's energy in the perfect crystal less that at its best place found at the core, each over the same cell without it, so that a positive value means attraction. The defect is defined by the atoms added and removed, and may take any shape.", "cell": "A periodic cell of 693 atoms, 8.1 Å long along the line, has two straight dislocations of opposite sign. Each lies 24 Å from the nearest other, and the cell was strained to cancel its mean normal stresses across the line, which leaves shear stresses of up to 0.2 GPa. One dislocation takes the defect.", "method": "Plane-wave PAW DFT in our DFT code, at 0 K, with no vibrations or spin–orbit coupling. Every run has a cutoff of 330 eV (the middle of its fade, and below the program's default for many elements) and Gaussian smearing of 0.25 eV. PBEsol relaxed the structures, at its own lattice. The values in r²SCAN and RPBE are single points on those, scaled to each one's own volume. Each supercell's energy follows our DFT code's search for lower electronic states, magnetic ones included. The reference is a perfect supercell of 216 atoms with the same length along the line. Forces are under 0.02 eV/Å, with the atoms over 11 Å across the line from the defect held, on a 1×1×2 k-mesh that is shifted by a quarter step. Half-shifted meshes of 2×2×6 and 3×3×8 in the two cells, run from the same moments with no new search, change PBEsol's binding by +0.03 eV, which is added to each method's value. They also decide between places within 0.08 eV.", "search": "At the core the learned potential PET-OMat made 23 relaxations, from unlike sites and from random leaps. DFT relaxed 5 structures: the lowest of those and some sites picked for their strain or bonding. The perfect crystal was searched likewise, with 1 in DFT.", "known_errors": "This kind of calculation narrowly missed its check against measurements. r²SCAN gave 9 of 13 bindings within a factor of 1.5 (median error 18%), while H in Al, N in Fe, O in Ta and Ag in Al were 36 to 70% too weak. Differences between like cases had 13 of 16 signs right, but a median error of 53%, where 50% was allowed. That covers only the hosts Al, Fe, Ni, Cu, Ag, Ta and W. In a test with embedded-atom potentials, this cell bound a vacancy 0% more strongly in W and 6% more strongly in Fe than a cell over twice as wide. In 5 DFT repeats, a line at least half as long again changed the binding by 0.015 eV (3%) on average. In 11 random cases, a search twice as wide and from another seed changed none by over 0.03 eV (3%). On nine bindings in Al, Cu, Mo and W, eight of them in smaller cells, r²SCAN in VASP differed by 0.012 eV (2%) on average, and by at most 0.035 eV (9%). On 27 in Al, Nb and Ta it differed by 0.029 eV (4%) on average, and most for Fe, whose moments differed too: by 0.12 eV (14%) in Ta, and by 0.23 eV in Nb, where our DFT code found no binding. In 58 tests of r²SCAN, PBEsol and RPBE on small cells, these settings gave forces within 0.5% of those at 600 eV with the default cores.", "doubts": ["Some of these results are doubtful; see the notes after them."], "binding_energy_eV": {"PBEsol": 0.02, "r²SCAN": 0.04, "RPBE": 0.03}, "agreement": "At least one is within 0.03 eV of zero, so the sign is unsure. They span 0.02 eV, or 67% of their mean size.", "by_place": {"about": "PBEsol's binding at each unlike place that it relaxed, on the relaxations' mesh, plus the finer meshes' change of the best place's binding. So the other rows can be 0.1 eV off.", "columns": ["x from the core's middle (Å)", "y", "the clean site's volume (% over the crystal's)", "nearest atoms", "binding (eV)"], "rows": [[0.0, 10.4, -0.2, "14 Mo at 2.64–3.18 Å", 0.02], [-12.9, -11.8, 0.1, "14 Mo at 2.68–3.12 Å", 0.0, "between the dislocations"], [0.0, 6.0, 0.0, "14 Mo at 2.62–3.22 Å", -0.01], [0.0, -3.0, 1.6, "12 Mo at 2.61–3.15 Å", -0.04], [0.0, 1.6, 3.3, "12 Mo at 2.60–3.17 Å", -0.09]]}, "structures_in_PBEsol": {"about": "Of the main states. Atoms are given in Å from the guest, with z along the line, and at the core y normal to {110}. The crystal's nearest neighbours are 2.71 Å apart. A Löwdin charge depends on its basis, and suits only a comparison of the two places.", "clean_core": {"atoms_unlike_the_crystal's_by_common_neighbour_analysis_in_2.71_ang_of_line": {"other": 3}}, "at_the_core": {"ang_from_the_core's_middle": 10.4, "clean_site's_Voronoi_volume_percent_over_the_crystal's": -0.2, "nearest_atoms": "14 Mo at 2.64–3.18 Å", "ang_off_its_site": 0.0, "host_atoms_that_moved_over_0.3_bonds": 0, "Lowdin_charge_e": 0.31, "moment_added_to_the_cell_muB": 0.0, "atoms": ["V 0.00 0.00 0.00", "Mo 2.52 0.00 0.78", "Mo -2.52 0.00 -0.78", "Mo 0.00 0.00 -2.70", "Mo 0.00 0.00 2.70", "Mo 1.26 2.20 -0.96", "Mo -1.27 2.20 0.96", "Mo -1.26 -2.20 0.97", "Mo 1.26 -2.20 -0.97", "Mo 1.26 -2.20 1.73", "Mo -1.27 -2.20 -1.73", "Mo -1.27 2.20 -1.74", "Mo 1.27 2.20 1.74", "Mo 2.54 0.00 -1.93", "Mo -2.54 0.00 1.93"]}, "in_the_perfect_crystal": {"nearest_atoms": "14 Mo at 2.69–3.11 Å", "ang_off_its_site": 0.0, "host_atoms_that_moved_over_0.3_bonds": 0, "Lowdin_charge_e": 0.31, "moment_added_to_the_cell_muB": 0.0, "atoms": ["V 0.00 0.00 0.00", "Mo 2.54 0.00 0.90", "Mo 1.27 2.20 -0.90", "Mo -2.54 0.00 -0.90", "Mo -1.27 -2.20 0.90", "Mo 1.27 -2.20 -0.90", "Mo -1.27 2.20 0.90", "Mo 0.00 0.00 2.70", "Mo 0.00 0.00 -2.70", "Mo -1.27 2.20 -1.80", "Mo -2.54 0.00 1.80", "Mo 1.27 2.20 1.80", "Mo 2.54 0.00 -1.80", "Mo 1.27 -2.20 1.80", "Mo -1.27 -2.20 -1.80"]}}, "notes_on_the_results": {"doubts": ["The defect is hardly bound or is repelled, so the value is only that of the best place tried, 10 Å from the core's middle, and would tend to zero farther out."]}, "run_times": ["PBEsol relaxation of the host alone in the dipole's cell, with a search for lower electronic states, in our DFT code (693 atoms): 229 s on one H100.", "a search of a defect's sites and shapes, with the learned potential PET-OMat, 2 runs (216 to 693 atoms): 34 to 65 s each on 16 vCPUs (AMD EPYC, Intel Xeon).", "PBEsol relaxation of the defect in the dipole's cell, with a search for lower electronic states, in our DFT code, 2 runs (693 atoms): 232 to 248 s each on one H200.", "PBEsol relaxation of the defect in the dipole's cell, with a search for lower electronic states, in our DFT code, 3 runs (693 atoms): 234 to 251 s each on one H100.", "PBEsol single point of the host alone in the dipole's cell, on a finer mesh, in our DFT code (693 atoms): 78 s on one H200.", "PBEsol single point of the defect in the dipole's cell, on a finer mesh, in our DFT code, 3 runs (693 atoms): 98 to 113 s each on one H100.", "r²SCAN single point of the defect in the dipole's cell, with a search for lower electronic states, in our DFT code (693 atoms): 401 s on one H200.", "r²SCAN single point of the host alone in the dipole's cell, with a search for lower electronic states, in our DFT code (693 atoms): 332 s on one H200.", "RPBE single point of the defect in the dipole's cell, with a search for lower electronic states, in our DFT code (693 atoms): 225 s on one H100.", "RPBE single point of the host alone in the dipole's cell, with a search for lower electronic states, in our DFT code (693 atoms): 180 s on one H200.", "PBEsol relaxation of the host alone in the perfect supercell, with a search for lower electronic states, in our DFT code (216 atoms): 694 s on 16 vCPUs (AMD EPYC).", "PBEsol relaxation of the defect in the perfect supercell, with a search for lower electronic states, in our DFT code (216 atoms): 832 s on 16 vCPUs (AMD EPYC).", "PBEsol single point of the host alone in the perfect supercell, on a finer mesh, in our DFT code (216 atoms): 24 s on one H100.", "PBEsol single point of the defect in the perfect supercell, on a finer mesh, in our DFT code (216 atoms): 25 s on one H200.", "r²SCAN single point of the defect in the perfect supercell, with a search for lower electronic states, in our DFT code (216 atoms): 2,052 s on 16 vCPUs (AMD EPYC).", "r²SCAN single point of the host alone in the perfect supercell, with a search for lower electronic states, in our DFT code (216 atoms): 1,395 s on 16 vCPUs (AMD EPYC).", "RPBE single point of the defect in the perfect supercell, with a search for lower electronic states, in our DFT code (216 atoms): 1,035 s on 16 vCPUs (AMD EPYC).", "RPBE single point of the host alone in the perfect supercell, with a search for lower electronic states, in our DFT code (216 atoms): 748 s on 16 vCPUs (AMD EPYC)."]}